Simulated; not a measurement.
{"film": "amorphous InGaZnO₄", "defect": "one F in place of an O", "series": "F atoms in place of O in amorphous InGaZnO₄, from site to site", "method": "Plane-wave PAW DFT in our DFT code, at the one k-point (¼, ¼, ¼) and at the film's own fixed lattice. r²SCAN found the structures, with the middle of a smooth cutoff at 330 eV in the searches and then at 540 eV. HSE06, DD-PBE0 and HISS are single points at those structures, at 510 eV. DD-PBE0 has 1/ε∞ = 0.276 of exact exchange, by the film's calculated ε∞, and HISS is a double range-separated hybrid. An even number of electrons was relaxed without spin, and then tested for a lower magnetic state in r²SCAN, but not in the hybrids. \"HSE06, relaxed\" is no single point, but has each structure converged again in HSE06. At each charge DFT relaxed starting structures about the site. Where a first round of those gave a form of the wanted sort, with an even number of electrons, a learned potential proposed more. The lowest form of that sort was taken, which needn't be the lowest in the cell. Where hops were searched, it then settled, step by step, into any lower minimum that it reaches with its charge kept, either over less than 0.2 eV or, if that minimum is no hop away, by a way no higher than its lowest hop. The film wasn't annealed about it. At +1 it's the ion F⁻ at the chosen O's site, or within 2.5 Å of it. At −1, r²SCAN searched for a form that traps two further electrons on metals, of which one lies within 4.2 Å of that site or of the ion. Where there is none, or the level (+1/−1) lies over the conduction edge, it's a shallow donor as far as this search shows, and any such trap is at most metastable. Its starts had the ion at or beside its site, so that form and level are for an ion that has had no time to diffuse away. Parting into a neutral vacancy and a distant ion is often lower, and is estimated apart, where both were calculated. That adds the vacancy's formation energy to that of the added ion that is its cell's lowest in r²SCAN, with no interaction or barrier. Charge 0 wasn't searched, since all three traps of one electron that we tested gave it to the band in a larger cell. A hop moves the defect by over 1.5 Å, or changes which anions are bonded to each other. It keeps its charge all the way, and in r²SCAN has a barrier back of at least 0.15 eV. Ways on which the charge leaves for a band weren't aimed at, and don't count. A move of under 2.5 Å counts only if the ion both loses a metal and gains one. Changing places with an O was hardly searched. A hop may only cross the void that it's in, and leaving that can take several times as much, so the lowest doesn't show how mobile it is. Its hops were aimed at places between the film's atoms. Most leave its own site vacant, though an O may move in. Those by way of a second vacancy, which may be far lower, weren't searched. A hop's barrier is r²SCAN's highest saddle over the start, with no zero-point energy or correction for images. Where it has several, those within 0.1 eV of that one were tested too, and some lower ones, as where its prefactor is large. Its rate adds the waiting time over any of them that lengthens the wait by a quarter or more in some method. An untested one may still be the slowest. A rate is along that one way, and counts no time in any minimum but the start. A hop's end may fall further. A single hop may be undone, so these aren't the activation energies of diffusion. Climbing-image nudged elastic bands (NEBs) ran towards the likeliest neighbouring minima. A saddle was sought at each hump, and any that converged was relaxed down both sides, until saddles, or NEBs with no hump, joined the two ends, or a few rounds had run. The lowest hops found are given, with each sort of end in turn. Rates are from harmonic transition-state theory with quantum modes and no thermal expansion, times Skodje and Truhlar's tunnelling factor for a parabolic barrier. A prefactor is one saddle's rate divided by exp(−barrier/kT), so it includes the zero-point energy, which the barrier leaves out. Every method's rate has r²SCAN's prefactor, in which any other mode within 15 cm⁻¹ of zero counts as 15. The modes are the whole cell's, at the lower cutoff. Structures and charges are r²SCAN's. A way that was still unjoined after a few rounds of NEBs was dropped, unless those put it under every joined hop, in which case more were run. In, Ga and Zn count as bonded to O, F or N within 2.65, 2.35 and 2.5 Å, and to Cl within 0.35 more. Two anions are bonded within 2.1 Å, or 2.3 with Cl. A metal's count of O leaves out an added O₂. Its bond to O is broken or made if it passes that length by 0.15 Å on both sides.", "film's_making": "The film is modelled by 8 cubic, periodic and stoichiometric cells of 168 atoms, with no surface and no hydrogen of their own. A learned potential cooled each from a melt, at 10 K/ps from 1,900 to 700 K, at no pressure. r²SCAN relaxed the cells to zero pressure, though a cube keeps a shear stress of about 1 GPa, and aged them: it put a vacancy (neutral, and +2) or a proton at each O, or a hydride beside each metal atom, relaxed, undid that and relaxed again, and kept any form that was over 0.04 eV lower with no O–O or metal–metal bond. A wider search can still find lower ones. A sputtered or ALD film isn't made so, and its structure may differ.", "known_errors": "At 14 sites of seven such defects in two compositions, r²SCAN's search was repeated with about twice the starts and paths. Two, of F and Cl in an O's place, found lower starts and hadn't ended. Of the others' 14 lowest barriers, eight stayed within 0.05 eV, and six fell, by 3 to 23%, so a lower hop is often missed. Converged again in cells four times as large, in r²SCAN at the lower cutoff, 13 barriers moved by 0.06 eV (root mean square; 4% of their mean), and one of them by about 20%. Another, which moves 26 atoms, didn't converge there. At the same structures, 94 r²SCAN barriers, none of them O₂'s, differed in VASP by 0.05 eV (root mean square; 4% of their mean), and the oxide ion's by 9%. Against the RPA at the same structures, 131 barriers of F, Cl, N₂ and the oxide ion differed by 8% in r²SCAN, 4% in HSE06, 5% in DD-PBE0 and 14% in HISS (root mean squares, over their mean of 1.3 eV). These defects' prefactors weren't tested, and nor was the harmonic approximation.", "lab_check": "We know of no measured barrier or rate that is surely this defect's, so these values are unchecked.", "cell": {"atoms": "In24 Ga24 Zn24 O96", "side_Å": 12.92, "film's_density_g/cm³": 5.84}, "site": "cell 3, site 151 (In3Zn), an O that was chosen at random, apart from its cell's others", "charges": [{"charge": "+1", "start": {"it_is": "a fluoride ion", "its_anions": [{"atom": "F", "its_metals_(and_how_many_O_each_has)": "Zn at 2.08 Å (3 O), In at 2.13 Å (4 O), In at 2.40 Å (5 O), In at 2.47 Å (4 O)", "Bader_charge_e": -0.8}]}, "search": "18 relaxations at neighbouring places, 15 NEBs and 15 saddles, some of which may be the same", "hops": [{"hop": "F moves to another place", "its_move_Å": 3.9, "its_metals": {"kept": "Zn", "lost": "In3", "gained": "Zn3"}, "from_its_site_at_the_start_and_the_end_Å": [0.2, 3.9], "an_O_ends_within_1_Å_of_where_it_was": false, "saddles_on_the_way": 1, "film's_change": {"furthest_move": "F by 3.90 Å", "move_over_0.5_Å": "1 F and 1 O"}, "saddle": {"its_unstable_mode_moves_most": "F", "its_anions": [{"atom": "F", "its_metals_(and_how_many_O_each_has)": "Zn at 2.03 Å (3 O), Zn at 2.22 Å (5 O), Zn at 2.26 Å (4 O)", "Bader_charge_e": -0.8}], "atoms_within_3.5_Å_of_the_moving_F_xyz": "F 0.00 0.00 0.00; Zn 1.73 -0.63 0.85; Zn -0.07 2.19 0.41; Zn -0.67 -2.13 -0.39; O 1.64 1.33 1.31; O 1.22 -2.18 -0.18; O -2.27 -1.11 -0.82; O -1.76 2.04 -0.55; In -1.92 0.58 -2.08; O 1.15 2.24 -1.65; O 0.24 0.33 -3.10; Zn 0.50 1.09 2.94; In 2.17 0.47 -2.27; O -0.88 2.28 2.33; O -1.88 -2.44 1.43; Ga -3.12 -1.08 0.87", "imaginary_wavenumber_cm⁻¹": 94}, "end": {"it_is": "a fluoride ion", "its_anions": [{"atom": "F", "its_metals_(and_how_many_O_each_has)": "Zn at 1.95 Å (3 O), Zn at 2.13 Å (5 O), Zn at 2.21 Å (4 O), Zn at 2.40 Å (4 O)", "Bader_charge_e": -0.8}]}, "end_over_the_start_eV": {"r²SCAN": 1.39, "HSE06": 1.46, "DD-PBE0": 1.5, "HISS": 1.64, "HSE06, relaxed": 1.45}, "barrier_eV": {"r²SCAN": 2.01, "HSE06": 2.1, "DD-PBE0": 2.14, "HISS": 2.31, "HSE06, relaxed": 2.08}, "barrier's_range_across_methods": {"eV": 0.3, "percent_of_their_mean": 14}, "zero-point_change_eV": -0.04, "rates": {"100 °C": {"prefactor_THz": 120.0, "log10_of_the_rate_per_second": {"r²SCAN": -13.0, "HSE06": -14.3, "DD-PBE0": -14.8, "HISS": -17.1, "HSE06, relaxed": -14.1}, "range_in_decades": 4.1}, "250 °C": {"prefactor_THz": 110.0, "log10_of_the_rate_per_second": {"r²SCAN": -5.3, "HSE06": -6.2, "DD-PBE0": -6.6, "HISS": -8.2, "HSE06, relaxed": -6.0}, "range_in_decades": 2.9}, "400 °C": {"prefactor_THz": 100.0, "log10_of_the_rate_per_second": {"r²SCAN": -1.0, "HSE06": -1.7, "DD-PBE0": -2.0, "HISS": -3.3, "HSE06, relaxed": -1.6}, "range_in_decades": 2.3}}}], "barriers_of_the_other_hops_that_were_found,_in_r²SCAN_at_the_lower_cutoff_eV": [2.54, 2.97]}], "note_on_the_runs": "A run of rough relaxations has up to four, with the time of all and the steps of the longest.", "run_times": ["rough r²SCAN relaxations of a search, in our DFT code, 5 runs (168 atoms): 395 to 2,136 s each on 4 vCPUs (AMD EPYC, Intel Xeon).", "rough r²SCAN bands, with their saddles and descents, in our DFT code, 15 runs (168 atoms): 504 to 3,835 s each on 4 vCPUs (AMD EPYC, Intel Xeon).", "r²SCAN saddle search and single point, in our DFT code (168 atoms): 282 s on 8 vCPUs (AMD EPYC).", "single points in HSE06, DD-PBE0, HISS, with the search for lower states, in our DFT code, 2 runs (168 atoms): 43 to 49 s each on one H100.", "HSE06 saddle search and single point, in our DFT code (168 atoms): 29 s on one H100.", "r²SCAN relaxation and single point, in our DFT code (168 atoms): 224 s on 8 vCPUs (AMD EPYC).", "HSE06 relaxation and single point, in our DFT code (168 atoms): 32 s on one H100.", "the whole cell's rough r²SCAN force constants, by finite differences, in our DFT code, 2 runs (168 atoms): 204 to 206 s each on one H100."]}